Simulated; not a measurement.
{"formula": "Cs3OAt", "space_group": "P6_3/mmc", "property": "effective masses", "method": {"name": "r²SCAN+rVV10 without spin–orbit coupling or phonons, as the bare bands' conductivity masses, averaged over each edge's carriers at 300 K", "program": "The DFT code and BoltzTraP2 26.3.1"}, "notes": ["A carrier's mass is the harmonic mean over directions.", "The distance to the next band is the least at one k-point, among the states within 0.1 eV of the edge.", "Spin–orbit coupling on its heavy atoms can change the masses markedly.", "The remaining notes are on the crystal's structure and ground state.", "Rough estimates, from structures that learned potentials relaxed, put some other structures of this formula higher, and DFT didn't calculate them.", "Nearly all the compounds of At from which the hull is built are copies of like elements' compounds, so a missing competing phase is likelier than usual.", "Spin–orbit coupling, left out unless a result names it, is strong in At. In our r²SCAN tests it raised four astatides' formation energies by 0.2 eV per At atom, lowered KAtF₄'s by as much, and narrowed the astatides' gaps by up to 0.9 eV.", "The gap in r²SCAN+rVV10 is typically 20 to 30% too narrow, by our tests."], "caution": "Some of these results are doubtful; see the notes after them.", "values": {"electron_mass_mₑ": 0.32, "electron_masses_by_direction_mₑ": {"in the ab plane": 0.31, "along c": 0.34}, "electron_density_of_states_mass_mₑ": 0.31, "effective_density_of_conduction_states_at_300_K_per_cm3": 4.3e+18, "conduction_bottom_at": "Γ", "distance_to_the_next_conduction_band_eV": 1.05, "hole_mass_mₑ": 12, "hole_masses_by_direction_mₑ": {"in the ab plane": 25, "along c": 6.0}, "hole_density_of_states_mass_mₑ": 13, "effective_density_of_valence_states_at_300_K_per_cm3": 1.2e+21, "valence_top_at": "Γ", "distance_to_the_next_valence_band_eV": 0.0}, "structure": {"cell": {"a": 8.099, "c": 7.098}, "sites": [["Cs", "6h", 0.8449, 0.6898, 0.25], ["O", "2a", 0, 0, 0], ["At", "2c", "1/3", "2/3", 0.25]], "relaxed_in": "r²SCAN+rVV10", "starting_structure": "a guess, made by putting other elements into another crystal's structure, with its cell estimated from like compounds, by learned potentials and a fit to DFT's volumes"}, "ground_state": {"method": "r²SCAN+rVV10", "program": "dft", "energy_above_hull_meV_per_atom": 0, "magnetic_order": "none"}, "notes_on_the_results": {"on_the_method": {"known_error": "We have no test on bands as narrow as its holes', whose masses depend strongly on the functional, and whose real carriers often hop as small polarons, while in our tests the electrons' masses of 12 semiconductors were 8% off HSE06's."}}, "run_times": {"this_property": ["r²SCAN+rVV10 single point with band energies, 3 runs (10 atoms, 36 k-points): from 32 s (bands at 3 k-points) to 42 s (bands at 23 k-points) on 4 vCPUs (Intel Xeon), summing to 1.9 min.", "r²SCAN+rVV10 single point with band energies, 3 runs (10 atoms, 36 k-points): from 20 s (bands at 101 k-points) to 48 s (bands at 320 k-points) on 16 vCPUs, summing to 89 s.", "BoltzTraP2, band interpolation and Boltzmann transport (10 atoms, 7 bands, 115 irreducible k-points): 8 s on 4 vCPUs (AMD EPYC).", "Together these used 32 vCPU-minutes."]}}